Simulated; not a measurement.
{"reaction": "MoOF4 + H2 → MoH(OH)F4", "what": "Addition in the gas: the H–H bond of H2 adds across Mo=O, with H going to Mo.", "about": "One reaction of two uncharged molecules in the gas. The first is a precursor for atomic layer or chemical vapour deposition, a fragment of one or the product of its earlier exchanges, and the other a co-reactant, etchant, by-product or radical that it may meet. Such reactions run where doses overlap, and are only analogues of those on a surface. The reaction was listed by rule, so the same pair may react faster in another way, and its molecules may never have been made. Each is taken as a monomer, though some, such as BH3 and many of Al's, dimerise. Formulas show which atoms are joined, and no multiple bonds.", "method": {"program": "PySCF 2.15.1, in Gaussian basis sets with density fitting. Elements beyond Kr have scalar-relativistic core potentials, and lighter ones no relativity.", "search": "The learned potential OrbMol-v2 searched each molecule's shapes, conformers and spins. It sought the path from random guesses with the bonds half made, and by drawing the free molecules together, and followed each saddle down on both sides. Isomers of one complex are taken to interconvert freely.", "structures": "The lowest few forms of each molecule and the lowest path's saddles were relaxed in ωB97X-D3(BJ), in def2-TZVP with def2-SVP on C and H. So were that path's intermediates, and the reactants' complex and the deepest one where the potential binds them by over 34 kJ/mol, in one whole spin. That functional also gave the harmonic vibrations (by finite differences), the dipoles, the Mayer bond orders and the Hirshfeld charges, whose free atoms are spherical, spin-restricted Hartree–Fock ones.", "energies": "Single points on those structures in def2-TZVPD, with no counterpoise correction. ωB97M-V is the main method, and each molecule has the spin that is lowest in it. Open shells are unrestricted, and so is a singlet saddle, pair's complex or molecule with a partly filled d shell, where ωB97X-D3(BJ) finds that lower. Those states were tested for stability only in that functional, from which the others start. The d⁰ molecules of Cr, Ru and Os were tested too, unless a doubt says otherwise, but are taken as open shells only where all four functionals prefer that by 8 kJ/mol or more, since exact exchange favours it. Other singlet molecules are restricted and untested. r²SCAN has no exact exchange, and usually puts barriers too low. Spin–orbit coupling is left out, but for the levels of free O, OH and halogen atoms, which are from separate first-order PBE0 runs in our DFT code.", "CCSD(T)": "On restricted Hartree–Fock orbitals with a frozen core, in def2-TZVPP, plus MP2's change on going to def2-QZVPP. It isn't extrapolated to a complete basis. Transition metals' outer s and p shells, and the d shells of Ga to Br and In to I, are correlated in these valence bases with no counterpoise correction, which overbinds their saddles and complexes (by up to 26 kJ/mol, or 39%, in a few tests in MP2).", "thermal_terms": "Ideal gases at 1 bar, of rigid rotors with unscaled harmonic vibrations, each in one conformer. The entropy of modes under about 100 cm⁻¹ is damped by Grimme's formula. All the methods share these terms.", "rates": "Transition-state theory from the free reactants over each saddle, with Eckart's tunnelling. That is in series with their meeting, as hard spheres 5 Å across, and with the products' parting, by detailed balance with such a meeting (or for a single product, with its falling apart at kT/h). They're forward rates, in the limit of high pressure, with any complex in a steady state. An error of 10 kJ/mol changes one eightfold at 300 °C. The shared entropies' error can be tenfold too, and isn't in the spread."}, "known_errors": ["Against measurements on small molecules, ωB97M-V missed three of our five marks. Its reaction enthalpies are off by 7 kJ/mol on average (8%) in 27 cases with no transition metal, which passed, and by 20 (24%) in 14 with one, which missed. Its 16 rates of abstraction are off threefold on average, which passed. Its 12 other rates are off twentyfold, and their changes between like cases by 106%, which missed. The worst are its only two of transition metals: Ti(NMe2)4 with NH3 is ten million times too slow, for no known reason, and Fe(CO)4 with H2, which changes spin, 20,000 times too fast. Its 20 activation energies are off by 7 kJ/mol (42%), which missed. In that order CCSD(T), which lacks that Ti case, is off by 6%, 16%, elevenfold, eightfold and 21%. Four more cases have no calculated rate. Nearly all the rates are of silanes and germanes, and none is of Mo, W, Ru, Rh or Ir, nor of an exchange between centres, a silylation, an addition to an oxo or a transfer of O.", "In 47 random cases with a rate, most of them small, a separate search from other random starts gave one over ten times higher in 1 (2%), by 300,000 times, and over ten times lower in 2.", "DFT refines only the potential's lowest saddle for a stage, unless that fails. "], "molecules": {"MoOF4": {"spin": "singlet", "charges_e": ["Mo +1.13"], "dipole_D": 0.24, "symmetry_number": 4}, "H2": {"spin": "singlet", "reacting_bonds": ["H–H 0.76 Å, order 1.00"], "dipole_D": 0.0, "symmetry_number": 2}, "MoH(OH)F4": {"spin": "singlet", "reacting_bonds": ["Mo–H 1.64 Å, order 0.92", "H–O 0.98 Å, order 0.92"], "charges_e": ["Mo +1.01"], "dipole_D": 0.93, "symmetry_number": 1}}, "the_parted_bond_in_the_product": "H–H 3.47 Å, order 0.00", "reaction_enthalpy_at_298_K_kJ_mol": {"ωB97M-V": 120.2, "PW6B95-D3(BJ)": 122.1, "PBE0-D3(BJ)": 117.2, "r²SCAN-D4": 127.4, "CCSD(T)": 136.8, "range": "19.6 kJ/mol, 16% of their mean size", "signs": "agree"}, "of_which_zero_point_kJ_mol": 24.8, "reaction_entropy_at_298_K_J_mol_K": -105.7, "ωB97M-V_reaction_free_energy_at_1_bar_kJ_mol": {"100 °C": 159.9, "200 °C": 171.0, "300 °C": 182.3, "400 °C": 193.7}, "paths": [{"whole_spin": "singlet", "tries": 192, "path": "The lowest found. A lower one may exist.", "stages": [{"saddle_between": "the reactants' complex and the product, by descents in DFT", "imaginary_mode_cm-1": "1542i", "enthalpy_over_the_free_reactants_at_298_K_kJ_mol": {"ωB97M-V": 227.6, "PW6B95-D3(BJ)": 226.0, "PBE0-D3(BJ)": 213.6, "r²SCAN-D4": 208.9, "CCSD(T)": 234.0, "range": "25.1 kJ/mol, 11% of their mean size", "signs": "agree"}, "of_which_zero_point_kJ_mol": 10.7, "entropy_at_298_K_J_mol_K": -108.3, "parting": ["H–H 1.16 Å, order 0.28"], "forming": ["Mo–H 1.83 Å, order 0.69", "H–O 1.17 Å, order 0.48"], "other_bonds_between_the_two": ["Mo–H 1.91 Å, order 0.23"], "charge_on_the_first_reactants_atoms_e": -0.07, "structure_Å": "Mo 0.00 0.00 0.00; F 0.20 0.98 1.53; F -0.01 -0.85 -1.62; F 0.50 1.52 -0.92; F -1.78 0.40 -0.11; O 0.42 -1.49 0.84; H 1.47 -1.09 0.53; H 1.83 -0.15 -0.04"}]}], "rates": {"°C": [100, 200, 300, 400], "log10_rate_constant_cm3_per_molecule_and_s": {"ωB97M-V": [-43.0, -36.6, -32.3, -29.2], "PW6B95-D3(BJ)": [-42.8, -36.4, -32.1, -29.1], "PBE0-D3(BJ)": [-41.1, -35.0, -31.0, -28.1], "r²SCAN-D4": [-40.5, -34.5, -30.6, -27.7], "CCSD(T)": [-43.9, -37.3, -32.8, -29.7], "range": [3.4, 2.8, 2.2, 2.0]}, "ωB97M-V_log10_chance_per_collision": [-34.2, -27.8, -23.5, -20.5], "ωB97M-V_limited_at_300_°C_by": "a saddle", "ωB97M-V_tunnelling_factor_at_the_highest_saddle": [7.9, 3.0, 2.0, 1.6]}, "doubts": ["A single product has to lose its energy in collisions, so at a reactor's low pressure the rate can be far lower, or the product may fall apart in another way."], "run_times": ["search over shapes, conformers and spins, with the learned potential OrbMol-v2, 3 runs (2 to 8 atoms): 12 to 34 s each on 4 vCPUs (AMD EPYC, Intel Xeon).", "ωB97X-D3(BJ) relaxations and vibrations, and single points in four functionals, in PySCF, 2 runs (6 to 8 atoms): 175 to 547 s each on 8 vCPUs (AMD EPYC, Intel Xeon).", "ωB97X-D3(BJ) relaxations and vibrations, and single points in four functionals, in PySCF (2 atoms): 8 s on 4 vCPUs (AMD EPYC).", "search for a reaction's path, with the learned potential OrbMol-v2, 2 runs (8 atoms): 127 to 263 s each on 16 vCPUs (AMD EPYC, Intel Xeon).", "ωB97X-D3(BJ) saddle search and vibrations, and single points in four functionals, in PySCF (8 atoms): 553 s on 8 vCPUs (AMD EPYC).", "CCSD(T) in a triple-zeta basis, and MP2 in that and a quadruple-zeta one, in PySCF, 2 runs (8 atoms): 623 to 708 s each on 16 vCPUs (AMD EPYC, Intel Xeon).", "CCSD(T) in a triple-zeta basis, and MP2 in that and a quadruple-zeta one, in PySCF (6 atoms): 485 s on 8 vCPUs (AMD EPYC).", "CCSD(T) in a triple-zeta basis, and MP2 in that and a quadruple-zeta one, in PySCF (2 atoms): 4 s on 4 vCPUs (AMD EPYC)."]}